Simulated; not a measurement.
{"material": "P4/mmm MnIr(110) on P6₃/mmc YCuO₂(10-10)", "family": "metals on semiconductors and insulators", "design": {"substrate": "YCuO2", "film": "MnIr", "fit": 1}, "method": "One abrupt interface between two stoichiometric slabs in vacuum, at 0 K, with the film strained to the substrate. Indices are on the axes of each space group's standard setting. Each crystal was relaxed beforehand in r²SCAN+rVV10 in VASP. The learned potential PET-MAD ranked its faces and endings, and with D3 chose the arrangement, and but for magnetic metals and some other magnets set the film's thinning and inner displacements and each slab's far face, which DFT holds as they are. r²SCAN+rVV10 in our DFT code (PAW, 480 eV, dipole correction) relaxed up to 6 Å on each side of the interface, and the same atoms of each slab alone, for up to three pairs of endings. The values are those of the pair with the highest work of separation less the cost of its two cuts, which is the potential's less what the bare slabs gain in DFT. Band edges are those of the unstrained bulk crystals in HSE06, plus any spin–orbit shift from r²SCAN in VASP, lined up by the atoms' potentials in each slab's middle, and followed to the interface along any field there.", "check_against_measurements": {"summary": "The barriers were compared with published measurements on 249 pairs, whatever face was measured and with a pair's two barriers related by its measured gap, and were 0.45 eV off for electrons and 0.53 for holes (root mean square), with the largest misses on wide gaps. Their differences between two substrates under one metal beat predicting none, though for electrons only narrowly without the gaps of over 5 eV, but those between two metals on one substrate didn't: they were 0.44 eV off against 0.38, though 70% of those measured at 0.2 eV or more had the right sign. The works were compared with those of 62 pairs, mostly from liquid drops on ceramics or glass and then raised by 28% (the median by which the solid metals' calculated surface energies exceed their liquids' measured surface tensions), and were 0.76 J/m² too high on average, most of all on nitrides, SiC and diamond, and their differences were worse than predicting none (1.04 against 0.54 J/m²). The dipole is unchecked. Where two metals' barriers were calculated to differ by 0.65 eV or more, the measured difference was typically a third of that, so a ranking of metals is the calculation's, and may not hold in real contacts. The 25 electron barriers that were calculated at 0.6 eV or less, with 1.5 eV or more for holes, were 0.5 eV too low on average. About a fifth of the library was added after this comparison: most of its magnets, ordered alloys and semimetals, every crystal of over 24 atoms, and those with Pr, Nd or a noble gas. Eleven electron barriers with those metals, seven of them Cr's, were then 0.77 eV off, or 0.43 without Cr on BN, which was 2.2 eV too low. Three more were stopped unfinished.", "properties": {"electron barrier": {"bar": "missed, with an error in a change of substrate of 0.63 eV, against a bar of 0.40 and 1.31 for predicting no change", "least_change_taken_as_resolved": "0.65 eV"}, "hole barrier": {"bar": "missed, with an error in a change of substrate of 0.80 eV, against a bar of 0.40 and 1.71 for predicting no change", "least_change_taken_as_resolved": "0.8 eV"}}, "failed": {"a barrier's change between two metals on one substrate": "an error of 0.44 eV, against a bar of 0.40 and 0.38 for predicting no change", "work of separation": "an error in a change of 1.04 J/m², against a bar of 0.45 and 0.54 for predicting no change"}}, "known_limit": "Against measurements of liquid metals on crystals with a gap, this method's works of separation did worse than predicting no change. They are those of ideal, clean faces, and can be many times the measured ones, above all on diamond, SiC and nitrides.", "warnings": ["r²SCAN often makes a magnetic metal's moments too large, as it may MnIr's.", "Nothing tests how far the two crystals would react in time, or whether this interface could be grown. Other faces, endings or oxygen contents can give very different values."], "substrate": {"formula": "YCuO2", "space_group": "P6_3/mmc", "lattice_lengths_A": [3.519, 3.519, 11.347], "face": "(10-10)", "cells_in_the_ending": 1, "outer_planes_before_relaxing": "CuO₂, Y₂ at 1.0 Å, CuO₂ at 2.0 Å", "on_the_relaxed_bare_face": "each element's outermost atom lies at a depth of 0.0 Å for O, 0.0 Å for Cu and 0.9 Å for Y", "hse06_gap_eV": 3.93, "r2scan_rvv10_gap_without_spin_orbit_coupling_eV": 2.94, "spin_orbit_coupling_included": true, "bare_ionisation_energy_eV": 5.76, "bare_electron_affinity_eV": 1.83}, "film": {"formula": "MnIr", "space_group": "P4/mmm", "lattice_lengths_A": [2.728, 2.728, 3.598], "face": "(110)", "cells_in_the_ending": 1, "outer_planes_before_relaxing": "MnIr, MnIr at 1.9 Å", "on_the_relaxed_bare_face": "each element's outermost atom lies at a depth of 0.0 Å for Mn and 0.1 Å for Ir", "note": "The lattice lengths are the unstrained crystal's, and the bare levels the strained film's.", "bare_work_function_eV": 4.91}, "fit": "3 cells of MnIr(110) on 1 of YCuO₂(10-10), with [001] along [1-210], in 39.9 Å² and 84 atoms; the film is strained by −2.0% and −2.2% in the plane and +2.3% along its normal", "values": {"electron_barrier_eV": 2.02, "hole_barrier_eV": 1.9, "work_of_separation_J_per_m2": 1.99, "shortest_distance_across_A": 1.93, "interface_dipole_eV": 1.06}, "standard_errors": {}, "definitions": {"electron_barrier_eV": "The substrate's conduction edge less the Fermi level.", "hole_barrier_eV": "The Fermi level less the substrate's valence edge.", "work_of_separation_J_per_m2": "The energy to part the interface into two relaxed slabs, with the film still strained.", "shortest_distance_across_A": "The shortest distance between an atom of the substrate and one of the film.", "interface_dipole_eV": "How far joining raises the film's levels against the substrate's, from where a common vacuum level puts them."}, "search": ["the learned potential PET-MAD, with D3's dispersion, relaxed 32 placings, and has a work of separation of 2.36 J/m² for this one", "YCuO₂ ends, before relaxing and in one cell of its face, in CuO₂, Y₂ at 1.0 Å, CuO₂ at 2.0 Å", "MnIr ends, before relaxing and in one cell of its face, in MnIr, MnIr at 1.9 Å", "MnIr's (110) is (100) on the fcc-like axes that are often used for it", "the potential has no spin, and was given V in place of Mn", "in the search, magnetic MnIr kept its bulk's structure throughout"], "other_endings": [], "bonding": "shortest distance across 1.93 Å (Mn–O, the film's atom first); contacts within 1.17 times their covalent radii and 0.7 Å of both atoms' shortest: Mn–O 5.0 per nm² at 1.93 Å, Ir–Cu 5.0 per nm² at 2.80 Å, Ir–Y 5.0 per nm² at 3.01 Å", "magnetism": ["bulk MnIr is antiferromagnetic, with 3.4 µB on Mn, which came lowest from 6 collinear starts in VASP's r²SCAN before it was relaxed, by 252 meV for each magnetic atom; longer and non-collinear orders weren't tried, and the real crystal's may differ", "in our DFT code's spheres, which differ from VASP's, its magnetic atoms nearest the interface have 3.0 to 3.8 µB on Mn, against 3.8 µB on Mn at the bare face; inside the slab they have 3.3 µB on Mn", "MnIr's cells are counted as magnetic ones, and its slab's moments needn't cancel", "with spins started as in the bulk, the joined cell has 0.1 µB, and its parts 0.4"], "moments_of_the_structures_atoms_bohr_magnetons": [0.0, 0.0, 0.0, 0.0, 0.0, -0.0, 0.0, 0.0, 0.0, 0.0, 0.0, 0.0, 0.0, 0.0, 0.0, 0.0, 0.0, 0.0, 0.0, 0.0, 0.0, 0.0, 0.0, 0.0, 0.0, 0.0, 0.0, 0.0, 0.0, 0.0, -0.0, -0.0, 0.0, 0.0, 0.0, 0.0, 0.0, 0.01, -0.0, -0.0, 0.0, 0.0, 0.0, -0.01, -0.01, 0.04, 0.01, 0.01, 0.03, -3.77, 3.46, 0.12, -0.01, -3.28, 3.29, 0.05, -0.14, -3.33, 3.05, -0.01, 0.03, -3.76, 3.46, 0.13, -0.01, -3.26, 3.29, 0.03, -0.14, -3.37, 3.05, 0.05, 0.03, -3.76, 3.46, 0.13, 0.0, -3.26, 3.25, 0.03, -0.14, -3.37, 3.84, 0.05], "structure": {"cell_A": [[3.519, 0.0, 0.0], [0.0, 11.347, 0.0], [0.0, 0.0, 43.2]], "symbols": "Cu O O Y Y Cu O O Cu O O Y Y Cu O O Cu O O Y Y Cu O O Cu O O Y Y Cu O O Cu O O Y Y Cu O O Cu O O Y Y Cu O O Ir Mn Mn Ir Ir Mn Mn Ir Ir Mn Mn Ir Ir Mn Mn Ir Ir Mn Mn Ir Ir Mn Mn Ir Ir Mn Mn Ir Ir Mn Mn Ir Ir Mn Mn Ir", "substrate_atoms": 48, "positions_from_the_learned_potential_A": [[0.0, 2.83, 7.25], [0.0, 1.03, 7.22], [3.51, 4.64, 7.22], [1.76, 0.18, 8.14], [1.76, 5.49, 8.14], [0.0, 8.51, 9.21], [0.0, 10.32, 9.12], [3.52, 6.7, 9.12], [1.76, 2.84, 10.17], [1.76, 1.03, 10.18], [1.76, 4.65, 10.18], [0.0, 11.31, 11.16], [3.52, 5.71, 11.16], [1.76, 8.51, 12.18], [1.76, 10.32, 12.18], [1.76, 6.7, 12.18], [0.0, 2.84, 13.2], [0.0, 1.02, 13.2], [0.0, 4.65, 13.2], [1.76, 0.0, 14.22], [1.76, 5.67, 14.22], [3.52, 8.51, 15.23], [3.52, 10.32, 15.23], [3.52, 6.7, 15.23], [1.76, 2.84, 16.25], [1.76, 1.02, 16.25], [1.76, 4.65, 16.25], [0.0, 0.0, 17.26], [0.0, 5.67, 17.26], [1.76, 8.51, 18.28], [1.76, 10.32, 18.28], [1.76, 6.7, 18.28], [3.52, 2.84, 19.3], [3.52, 1.02, 19.31], [3.52, 4.65, 19.31], [1.76, 11.32, 20.3], [1.76, 5.7, 20.3], [0.0, 8.51, 21.42], [3.52, 10.32, 21.38], [3.52, 6.7, 21.38], [1.76, 2.83, 22.32], [1.76, 1.05, 22.3], [1.76, 4.62, 22.3], [3.52, 0.12, 23.36], [3.52, 5.54, 23.36], [1.76, 8.51, 24.09], [1.76, 10.32, 24.19], [1.76, 6.69, 24.19], [3.52, 10.4, 35.98], [1.76, 8.51, 35.98], [1.76, 10.4, 34.01], [3.52, 8.51, 34.01], [3.52, 10.4, 32.04], [1.76, 8.51, 32.04], [1.76, 10.4, 30.06], [3.52, 8.51, 30.06], [3.52, 10.4, 28.09], [1.76, 8.51, 28.09], [1.76, 10.4, 26.12], [3.52, 8.51, 26.12], [3.52, 6.62, 35.98], [1.76, 4.73, 35.98], [1.76, 6.62, 34.01], [3.52, 4.73, 34.01], [3.52, 6.62, 32.04], [1.76, 4.73, 32.04], [1.76, 6.62, 30.06], [3.52, 4.73, 30.06], [3.52, 6.62, 28.09], [1.76, 4.73, 28.09], [1.76, 6.62, 26.12], [3.52, 4.73, 26.12], [3.52, 2.84, 35.98], [1.76, 0.95, 35.98], [1.76, 2.84, 34.01], [3.52, 0.95, 34.01], [3.52, 2.84, 32.04], [1.76, 0.95, 32.04], [1.76, 2.84, 30.06], [3.52, 0.95, 30.06], [3.52, 2.84, 28.09], [1.76, 0.95, 28.09], [1.76, 2.84, 26.12], [3.52, 0.95, 26.12]], "relaxed_positions_A": [[0.0, 2.83, 7.25], [0.0, 1.03, 7.22], [3.51, 4.64, 7.22], [1.76, 0.18, 8.14], [1.76, 5.49, 8.14], [0.0, 8.51, 9.21], [0.0, 10.32, 9.12], [3.52, 6.7, 9.12], [1.76, 2.84, 10.17], [1.76, 1.03, 10.18], [1.76, 4.65, 10.18], [0.0, 11.31, 11.16], [3.52, 5.71, 11.16], [1.76, 8.51, 12.18], [1.76, 10.32, 12.18], [1.76, 6.7, 12.18], [0.0, 2.84, 13.2], [0.0, 1.02, 13.2], [0.0, 4.65, 13.2], [1.76, 0.0, 14.22], [1.76, 5.67, 14.22], [3.52, 8.51, 15.23], [3.52, 10.32, 15.23], [3.52, 6.7, 15.23], [1.76, 2.84, 16.25], [1.76, 1.02, 16.25], [1.76, 4.65, 16.25], [0.0, 0.0, 17.26], [0.0, 5.67, 17.26], [1.76, 8.51, 18.28], [1.76, 10.32, 18.28], [1.76, 6.7, 18.28], [3.52, 2.84, 19.33], [3.52, 1.02, 19.31], [3.52, 4.66, 19.31], [1.76, 11.3, 20.32], [1.76, 5.72, 20.32], [0.0, 8.51, 21.47], [3.52, 10.32, 21.4], [3.52, 6.7, 21.4], [1.76, 2.84, 22.22], [1.76, 1.06, 22.27], [1.76, 4.61, 22.27], [3.52, 0.17, 23.36], [3.52, 5.5, 23.36], [1.76, 8.51, 24.08], [1.76, 10.32, 24.07], [1.76, 6.7, 24.07], [3.52, 10.4, 36.0], [1.76, 8.51, 36.0], [1.76, 10.4, 34.02], [3.52, 8.51, 34.02], [3.52, 10.4, 32.05], [1.76, 8.51, 32.05], [1.76, 10.4, 30.08], [3.52, 8.51, 30.1], [3.52, 10.4, 28.12], [1.76, 8.51, 28.12], [1.76, 10.46, 26.0], [3.52, 8.51, 26.25], [3.52, 6.62, 36.0], [1.76, 4.73, 36.0], [1.76, 6.62, 34.02], [3.52, 4.73, 34.02], [3.52, 6.62, 32.05], [1.76, 4.73, 32.05], [1.76, 6.62, 30.08], [3.52, 4.73, 30.1], [3.52, 6.62, 28.12], [1.76, 4.73, 28.15], [1.76, 6.56, 26.0], [3.52, 4.7, 26.26], [3.52, 2.84, 36.0], [1.76, 0.95, 36.0], [1.76, 2.84, 34.02], [3.52, 0.95, 34.02], [3.52, 2.84, 32.05], [1.76, 0.95, 32.05], [1.76, 2.84, 30.09], [3.52, 0.94, 30.1], [3.52, 2.84, 28.14], [1.76, 0.94, 28.15], [1.76, 2.84, 25.94], [3.52, 0.98, 26.26]], "largest_force_eV_per_A": 0.036}, "run_times": ["structure search with the learned potential PET-MAD and D3 (84 atoms): 157 s on 16 vCPUs (AMD EPYC).", "r²SCAN+rVV10 potentials and edges of a bulk crystal in our DFT code (8 atoms): 6 s on 16 vCPUs (AMD EPYC).", "HSE06 band edges of a bulk crystal in our DFT code (8 atoms): 12 s on 16 vCPUs (AMD EPYC).", "r²SCAN+rVV10 relaxation of a slab in our DFT code, 3 runs (36 to 84 atoms): 57 to 1,631 s each on 16 vCPUs (AMD EPYC).", "r²SCAN+rVV10 single point of a slab in our DFT code (84 atoms): 696 s on 60 vCPUs (Intel Xeon).", "r²SCAN+rVV10 single point of a slab in our DFT code, 2 runs (36 to 48 atoms): 32 to 76 s each on 16 vCPUs (AMD EPYC)."]}